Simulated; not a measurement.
{"formula": "Ce5Cm3N8", "space_group": "R-3m", "property": "magnetic ground state among collinear orders", "method": {"name": "r²SCAN", "program": "dft", "known_error": "On compounds of Ce, Yb and the actinides in our tests, it told rightly whether a magnet has a net moment or is an antiferromagnet in 29 of 41, and gave moments to 30 of 43 that have no magnetic order."}, "notes": ["The moments are spins alone, and a site's is that within a sphere whose radius is about 0.4 of its atom's shortest bond.", "A label such as Ce1 counts that element's sites, in the structure's order.", "The values with spin–orbit coupling rest on a further run, with no atom moved and the spins started along c. All the others leave it out. A small change in Ce's spin doesn't show that the coupling matters little.", "Nearly all the compounds of Cm from which the hull is built are copies of like elements' compounds, so a missing competing phase is likelier than usual.", "r²SCAN leaves the 4f electron of trivalent Ce at the Fermi level, which can make an insulator a metal. A partly filled 4f shell has several states in r²SCAN, and a calculation can end in one that is up to 0.1 eV per atom above the lowest.", "r²SCAN can give a metal moments that are too large, or that the real one lacks, and can choose the wrong order.", "The moment on Ce is the spin alone, without the orbital moment, which opposes the spin and is usually larger."], "caution": "Some of these results are doubtful; see the notes after them.", "structure": {"cell": {"a": 7.158, "c": 17.56}, "sites": [["Ce", "3a", 0, 0, 0], ["Ce", "3b", 0, 0, 0.5], ["Ce", "9d", 0.5, 0, 0.5], ["Cm", "9e", 0.5, 0, 0], ["N", "6c", 0, 0, 0.2485], ["N", "18h", 0.1661, 0.8339, 0.0837]], "relaxed_in": "r²SCAN", "starting_structure": "a guess, made by putting other elements into another crystal's structure, with its cell estimated from like compounds, by learned potentials and a fit to DFT's volumes"}, "values": {"magnetic_order": "antiferromagnetic", "kind_of_order_is_decided_in_this_method": false, "net_moment_μB_per_formula_unit": 0.0, "site_moments_μB": {"Ce1": [0.62, -0.62], "Ce2": [0.6, -0.6], "Ce3": [0.53, -0.53], "Cm": [6.52, -6.52], "N1": [0.1, -0.1, 0.05, -0.05], "N2": [0.09, -0.09, 0.04, -0.04]}, "with_spin_orbit": {"sizes_of_spin_moments_μB": {"Ce": 0.53, "Cm": 6.33}}, "without_it_on_the_same_k_points": {"sizes_of_spin_moments_μB": {"Ce": 0.55, "Cm": 6.52}}, "list_of_orders": [{"order": "the ground state's order (spins opposed in none of the Cm–Cm pairs at 3.58 Å, half at 6.20 Å and none of the Ce1–Cm pairs at 3.58 Å)", "energy_meV_per_magnetic_atom": -2.0}, {"order": "parallel spins", "energy_meV_per_magnetic_atom": 0}, {"order": "spins opposed in 2/3 of the Cm–Cm pairs at 3.58 Å, 2/3 at 6.20 Å and 1/3 of the Ce1–Cm pairs at 3.58 Å", "energy_meV_per_magnetic_atom": 0.4}, {"order": "Ce opposed to Cm (spins opposed in none of the Cm–Cm pairs at 3.58 Å, none at 6.20 Å and all of the Ce1–Cm pairs at 3.58 Å)", "energy_meV_per_magnetic_atom": 3.8}]}, "ground_state": {"method": "r²SCAN", "program": "dft", "energy_above_hull_meV_per_atom": 5}, "notes_on_the_results": {"notes": ["By their coarse meshes of k-points, the list's energies can be several meV off.", "The magnetic order is undecided, since the lowest states are too close to rank with confidence. One of them has a net moment of 10.3 μB per formula unit, and the values are for another. Cm spins are parallel out to 3.58 Å, and opposed in half of the Cm–Cm pairs at 6.20 Å and in half at 7.16 Å. Ce spins are opposed in half of the Ce1–Ce3 pairs at 3.58 Å and in half of the Ce1–Ce2 pairs at 5.06 Å. The spins form (001) layers 2.9 Å apart, two up and two down.", "This is the lowest state found from 47 collinear starts. The list's distances and energies, per Ce or Cm atom, are from rougher runs with fewer k-points, on the structure relaxed from parallel spins. With the full k-points, and relaxed only where that promised a gain, this state lies 3.6 meV per Ce or Cm atom below parallel spins. Relaxing this order promised next to no gain, so its structure is the one to which the parallel start relaxed. The list leaves out further states, from +0.9 up."]}}